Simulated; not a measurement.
{"capacitor": "A film of wurtzite Al₀.₆₇Sc₀.₃₃N (0001), 8 cation planes thick, at the polar bulk's lattice, between Ti-ended TiN(111) electrodes, polarised upwards, with one added H atom in the bottom electrode", "model": "It's a periodic stack at 0 K, which starts as one domain with abrupt, coherent interfaces, though the search may move their outermost anions. One slab of the electrode joins the film's top to the next image's bottom, which shorts the capacitor. The cell's area is 55.3 Å², each plane has 6 of the film's cations, and the electrodes are strained onto it. The alloy is one ordered arrangement, with the same composition in every layer, and its rarer cations in zigzag chains of neighbours across the film, so its gap can differ from a random alloy's. Unless a change is named, the film starts stoichiometric, in whole bilayers. Polarisation is counted from the flat, layered form's, so it points to the metal-polar face.", "method": "Plane-wave PAW DFT in VASP 6.6.1 at 520 eV, with 3 irreducible k-points, Gaussian smearing of 0.15 eV and no spin. For each face the learned potential PET-MAD proposed structures, from a basin-hopping search of the registry and the outermost atoms' places, at one orientation of the electrode. Where it found several low ones, they were ranked by three DFT steps each, in a film of 6 cation planes whose middle was held as in the bulk. The whole stack's atoms and its third cell vector were then relaxed in r²SCAN+rVV10, with PET-MAD proposing the steps. Every other method is a single point on that structure. In that relaxed stack PET-MAD tried 24 places for the atom. After three DFT steps its best starts had 0.00 eV and 0.21 eV over the one that was relaxed in r²SCAN+rVV10, as a neutral cell. The defect repeats every 55 Å² (1.8×10¹⁴ cm⁻²), with its nearest image 5.6 Å away. A defect can trade electrons with the electrodes, and a charged one is then a sheet of charge, which can cost more than a dilute one would. The H comes from H₂ at 0 K, with no zero-point energy or correction of the molecule's binding. Where atoms took each other's sites, the defect is given where it ended. The bands' shifts are those of the electrostatic potential at the cations. A barrier is the distance from the Fermi level to the film's band edge, extrapolated to its outermost cations along the straight line of the electrostatic potential at its middle's atoms, whose slope is the field. In a polar (001) fluorite that line is fitted with a tail from each face, which falls to 31% a plane, so its field is the one that the middle would have without the faces' distortions. r²SCAN+rVV10's edges are those of a crystal that repeats the film's middle, on a Γ-centred mesh and without spin–orbit coupling. A layer's offset is null where it lacks a fifth or more of the bulk's anions.", "known_errors": "These energies have no measured values to be checked against. Faces of nearly the same energy can have very different barriers, and the search can miss a lower one. Between HfO₂, Hf₀.₅Zr₀.₅O₂ and ZrO₂ on one electrode, beyond the usual shift between those films, 30% of the barriers differed by over 0.25 eV (14% of their mean), and the worst by 2.5 eV, which can reverse the change on switching. So such a difference may come from the face that was found, and not from the film or electrode.", "numerical_checks": "The relaxation took 4 DFT points, and left a largest force of 0.037 eV/Å. A single point with spin ended with no moment over 0.05 µB.", "doubts": ["The electrode is strained by up to 5.6%."], "the_film's_bulk": {"lattice": "stress-free", "atoms_in_its_cell": 12, "that_cell's_r²SCAN+rVV10_edges_A": [5.636, 5.657, 4.96], "angles_deg": [90.0, 90.0, 119.9], "gaps_eV": {"r²SCAN+rVV10": 3.28, "PBEsol": 2.8, "LDA": 2.75, "RPBE": 2.94, "TASK": 3.93, "HSE06": 4.2}, "the_polar_phase's_r²SCAN+rVV10_polarisation_across_the_film_uC_per_cm2": 106.3, "its_PBEsol_optical_permittivity": 5.7}, "the_electrodes": {"crystal": "rock-salt TiN", "face": "Ti-ended TiN(111)", "r²SCAN+rVV10_bulk_a_b_c_A": [4.222, 4.222, 4.222], "principal_strains_to_fit_the_film_percent": [-5.1, -5.6], "atomic_planes": 7, "atoms_in_its_first_plane": {"Ti": 8}}, "energy_to_make_it_eV": {"r²SCAN+rVV10": 2.57, "PBEsol": 2.45, "LDA": 2.33, "RPBE": 2.7, "the_methods_agree_in_sign": "yes", "PBEsol_on_a_finer_k-mesh": 2.47}, "without_the_defect": {"outcome": "It stays polar, with 106% of the bulk's polarisation across its middle.", "r²SCAN+rVV10_barriers_at_the_bottom_and_top_eV": {"for_electrons": [0.73, 1.78], "for_holes": [2.67, 1.62]}, "r²SCAN+rVV10_upward_field_MV_per_cm": 6.0}, "r²SCAN+rVV10_surroundings": {"the_moved_or_added_atom": {"height_above_the_bottom_cation_plane_A": -5.32, "its_nearest_atoms_A": "Ti 1.65; Ti 1.65; Ti 1.67; N 1.92; N 1.92; N 1.92; N 1.94; Ti 2.23", "Bader_charge_e": -0.34, "depth_past_the_electrode's_first_plane_of_metal_A": 2.85}, "electrons_that_the_electrode's_own_atoms_gain_at_the_bottom_and_top_by_Bader": [-0.19, -0.12], "cation_planes_from_the_bottom": {"height_A": [0.0, 2.47, 4.96, 7.46, 9.96, 12.46, 14.95, 17.46], "cations'_offset_above_their_layer's_anions_A": [0.63, 0.53, 0.53, 0.54, 0.54, 0.54, 0.53, 0.56], "that_offset_in_the_bulk_A": [0.5, 0.5, 0.5, 0.5, 0.5, 0.5, 0.5, 0.5], "states_at_the_Fermi_level_per_eV_and_cation": [0.053, 0.0053, 0.00059, 9.5e-05, 0.0002, 0.00093, 0.0067, 0.023], "cations'_mean_Bader_charge_e": [2.15, 2.23, 2.23, 2.23, 2.23, 2.23, 2.22, 1.74], "that_offset_without_the_defect_A": [0.63, 0.53, 0.53, 0.54, 0.54, 0.54, 0.53, 0.56], "the_defect's_shift_of_the_bands_against_the_Fermi_level_eV": [-0.02, 0.0, 0.0, 0.0, 0.0, 0.0, 0.01, 0.01]}}, "r²SCAN+rVV10_structure": {"formula": "Sc16N72Al32Ti32H1", "cell_A": [[5.636, 0.0, 0.0], [0.0, 9.81, 0.0], [0.189, -4.874, 30.032]], "only_these_atoms_are_printed": "those within 4.5 Å of the defect", "atoms_x_y_z_A": "N 0.36 0.80 -8.77; N 3.14 0.81 -8.77; N 1.74 3.24 -8.76; Ti 1.75 1.62 -7.55; Ti 0.35 8.97 -7.52; Ti 4.57 1.63 -7.52; Ti 3.17 4.08 -7.52; Ti 3.15 8.97 -7.52; Ti 0.33 4.08 -7.52; N 1.75 9.75 -6.28; N 3.19 2.46 -6.26; N 0.30 2.46 -6.26; N 4.56 4.90 -6.23; N 3.16 7.34 -6.22; N 0.33 7.34 -6.21; N 1.75 4.88 -6.21; N 4.56 9.80 -6.20; H 1.74 1.61 -5.32; Ti 4.56 8.15 -4.94; Ti 1.75 8.18 -4.93; Ti 4.57 3.25 -4.93; Ti 3.16 5.70 -4.93; Ti 0.33 5.69 -4.92; Ti 1.74 3.23 -4.92; Ti 0.36 0.80 -4.91; Ti 3.13 0.80 -4.90; N 4.55 1.62 -3.70; N 3.15 4.11 -3.70; N 0.33 9.00 -3.69; N 0.32 4.07 -3.68; N 3.15 8.95 -3.67; N 1.78 1.60 -3.38; Ti 4.55 9.79 -2.52; Ti 1.73 4.90 -2.51; Ti 0.30 2.45 -2.49; Ti 3.19 2.56 -2.45; Ti 1.76 9.73 -2.42"}, "run_times": ["r²SCAN+rVV10 relaxation of the film's bulk crystal in VASP (12 atoms): 1,844 s on 32 vCPUs (AMD EPYC).", "r²SCAN+rVV10, PBEsol, LDA, RPBE, TASK band edges of the film's bulk crystal in VASP (12 atoms): 82 s on 32 vCPUs (Intel Xeon).", "HSE06 band edges of the film's bulk crystal in VASP (12 atoms): 927 s on 32 vCPUs (AMD EPYC).", "r²SCAN+rVV10 Berry phases and PBEsol optical permittivity of the film's bulk crystal in VASP (12 atoms): 672 s on 32 vCPUs (AMD EPYC).", "r²SCAN+rVV10 relaxation of an electrode's bulk crystal in VASP (8 atoms): 752 s on 16 vCPUs (AMD EPYC).", "r²SCAN+rVV10 relaxation and single points of a molecule in VASP (2 atoms): 117 s on 16 vCPUs (AMD EPYC).", "search for an interface's structure with the learned potential PET-MAD, 2 runs (104 atoms): 495 to 572 s each on 32 vCPUs (AMD EPYC, Intel Xeon).", "first relaxation of a capacitor with the learned potential PET-MAD, 5 runs (128 to 152 atoms): 16 to 29 s each on 8 vCPUs (AMD EPYC).", "r²SCAN+rVV10 relaxation of a capacitor in VASP, with steps from PET-MAD, 7 runs (128 to 153 atoms): 1,398 to 3,572 s each on 32 vCPUs (AMD EPYC, Intel Xeon).", "search for a defect's site with the learned potential PET-MAD (152 atoms): 95 s on 32 vCPUs (AMD EPYC).", "r²SCAN+rVV10 single point of a capacitor in VASP, with Bader charges by critic2, 2 runs (152 to 153 atoms): 1,269 to 1,287 s each on 32 vCPUs (AMD EPYC, Intel Xeon).", "PBEsol, LDA, RPBE single points of a capacitor in VASP, 2 runs (152 to 153 atoms): 902 to 909 s each on 32 vCPUs (Intel Xeon).", "PBEsol single point of a capacitor in VASP, 2 runs (152 to 153 atoms): 941 to 1,065 s each on 32 vCPUs (AMD EPYC, Intel Xeon).", "r²SCAN+rVV10 single point of a capacitor with spin in VASP, 2 runs (152 to 153 atoms): 1,707 to 2,664 s each on 32 vCPUs (AMD EPYC, Intel Xeon).", "TASK single point of a capacitor in VASP (152 atoms): 976 s on 32 vCPUs (AMD EPYC).", "r²SCAN+rVV10 band edges and Berry phase of a crystal that repeats the film's middle in VASP (12 atoms): 92 s on 32 vCPUs (AMD EPYC)."]}